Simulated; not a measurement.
{"formula": "VMnRu4Si2", "space_group": "R-3m", "property": "orbital make-up of the electronic states", "method": {"name": "r²SCAN, with Löwdin's projections of the states", "program": "our DFT code", "known_error": "In our tests on 61 crystals, our DFT code and VASP agreed within 0.05 eV on a centre and 1 point on a share nine times in ten, but another choice of orbitals often changes a share by 10 to 60% of itself, and typically moves a centre by 0.1 eV, or by 0.3 for an early metal's d and 0.7 for a metal's p."}, "notes": ["Our DFT code projects the states on free atoms' orbitals, made orthogonal by Löwdin's method, and our own script averages over energy, so counts and shares are approximate.", "A shell's centre is the mean energy of the middle 80% of its filled states, over all its element's atoms, and its marks are the means around their 10% and 90% points. Its count includes its share of the bonds, so a formally empty shell has one too.", "Energies are from the Fermi level, and states are counted down to −12 eV, or −17 for V 3d and Si 3p. A shell may have gaps between its marks, so its centre is a mean and needn't be a level. Weight in a distant band can pull a mark far out, and the centre too.", "Densities of states are of both spins, and are converged to about 5%, except beside narrow peaks and in dips. Those at the Fermi level are averaged over about 0.1 eV, so beside a steep edge they take in its tail.", "The rest of the states lies in shells that aren't named, such as most elements' outer s, or in no orbital, as between the atoms. Most metals' empty p shells aren't projected on, so their neighbours' counts and shares take in part of that weight.", "The remaining notes are on the crystal's structure and ground state.", "r²SCAN can give a metal moments that are too large, or that the real one lacks, and can choose the wrong order."], "structure": {"cell": {"a": 4.169, "c": 20.447}, "sites": [["V", "3a", 0, 0, 0], ["Mn", "3b", 0, 0, 0.5], ["Ru", "6c", 0, 0, 0.1222], ["Ru", "6c", 0, 0, 0.3729], ["Si", "6c", 0, 0, 0.2483]], "relaxed_in": "r²SCAN", "starting_structure": "a guess, made by putting other elements into another crystal's structure, and relaxing or resizing it with learned potentials"}, "values": {"filled_shells": {"V 3d": {"electrons_per_atom": 3.7, "centre_eV": -3.49, "lower_mark_eV": -5.9, "upper_mark_eV": -1.6}, "Mn 3d": {"electrons_per_atom": 5.6, "centre_eV": -3.03, "lower_mark_eV": -5.3, "upper_mark_eV": -1.1}, "Ru 4d": {"electrons_per_atom": 7.5, "centre_eV": -3.38, "lower_mark_eV": -6.0, "upper_mark_eV": -1.3}, "Si 3p": {"electrons_per_atom": 2.8, "centre_eV": -5.08, "lower_mark_eV": -6.9, "upper_mark_eV": -2.1}}, "states_at_the_fermi_level_per_eV_per_atom": 0.34, "mean_states_per_eV_per_atom_in_ranges_from_the_fermi_level": {"−1.5 to 0 eV": 0.41, "−0.3 to 0 eV": 0.28, "0 to 0.3 eV": 0.39, "0 to 1.5 eV": 0.96}, "shares_at_the_fermi_level_percent": {"Ru 4d": 53, "V 3d": 21, "Mn 3d": 16, "Si 3p": 4, "the rest": 5}, "states_at_the_fermi_level_per_eV_per_atom_of_its_element": {"V 3d": 0.58, "Mn 3d": 0.44, "Ru 4d": 0.36, "Si 3p": 0.052}}, "ground_state": {"method": "r²SCAN", "program": "our DFT code", "energy_above_hull_meV_per_atom": 0, "magnetic_order": "ferromagnetic"}, "notes_on_the_results": {"notes": ["Within 1.5 eV of the Fermi level the density of states, per eV and atom and averaged over about 0.1 eV, is highest (1.76) at +0.80 eV. It stays above half of that from +0.38 to +1.08 eV. Within 1.5 eV of the Fermi level it is lowest (0.25) at −0.25 eV."]}, "run_times": {"this_property": ["Our DFT code, r²SCAN single point with density of states (8 atoms, 10×10×10 k-mesh, 18×18×18 k-mesh for the density of states, spin-polarised): 51 s on 16 vCPUs (AMD EPYC)."]}}